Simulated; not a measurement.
{"film": "amorphous In–Zn oxide (In:Zn = 1:3)", "defect": "one H in an oxygen vacancy", "series": "Single H atoms in oxygen vacancies in amorphous In–Zn oxide (In:Zn = 1:3), from site to site", "method": "Plane-wave PAW DFT in our DFT code, at the one k-point (¼, ¼, ¼) and at the film's own fixed lattice. r²SCAN found the structures, with the middle of a smooth cutoff at 330 eV in the searches and then at 540 eV. HSE06, DD-PBE0 and HISS are single points at those structures, at 510 eV. DD-PBE0 has 1/ε∞ = 0.252 of exact exchange, by the film's calculated ε∞, and HISS is a double range-separated hybrid. An even number of electrons was relaxed without spin, and then tested for a lower magnetic state in r²SCAN, but in the hybrids only at saddles with a narrow gap. \"HSE06, relaxed\" is no single point, but has each structure converged again in HSE06. At each charge DFT relaxed starting structures about the site, and for a full shell that stayed there a learned potential proposed more. The lowest form at the site was taken, which needn't be the lowest in the cell. Where hops were searched, it then settled, step by step, into any lower minimum that it reaches with its electrons kept, either over less than 0.2 eV or, if that minimum is no hop away, by a way no higher than its lowest hop. Values are for the settled form unless they say otherwise. Only forms with the H on metal were searched, and a hydroxyl beside trapped electrons may lie lower. Further electrons count as the defect's if a metal within 4.2 Å of the H has a good share of them, so their trap may be a new bond beside it. Some starts at −1 moved metals or an O by 1 to 3 Å to make room for one, and how fast such a form arises is unknown. The learned potential followed up only the first round of those starts, and only where that gave a new or lower form. A hop moves an O or H by over 1.5 Å to another site, or changes what an H is bonded to. It keeps any trapped electrons at every minimum and saddle on its way, and in r²SCAN has a barrier back of at least 0.15 eV. Its barrier is r²SCAN's highest saddle over the start, with no zero-point energy or correction for images. Where it has several, those within 0.1 eV of that one were tested too, and some lower ones, as where its prefactor is large. Its rate adds the waiting time over any of them that lengthens the wait by a quarter or more in some method. An untested one may still be the slowest. A rate is along that one way, and counts no time in any minimum but the start. A hop's end may fall further. A single hop may be undone, so these aren't the activation energies of diffusion. Climbing-image nudged elastic bands (NEBs) ran towards the likeliest neighbouring minima. A saddle was sought at each hump, and any that converged was relaxed down both sides, until saddles, or NEBs with no hump, joined the two ends, or a few rounds had run. The lowest hops found are given, with each sort of end in turn. Rates are from harmonic transition-state theory with quantum modes and no thermal expansion, times Skodje and Truhlar's tunnelling factor for a parabolic barrier. A prefactor is one saddle's rate divided by exp(−barrier/kT), so it includes the zero-point energy, which the barrier leaves out. Every method's rate has r²SCAN's prefactor, in which any other mode within 15 cm⁻¹ of zero counts as 15. The modes are the whole cell's, at the lower cutoff. Structures and charges are r²SCAN's. In, Ga and Zn count as bonded to O within 2.65, 2.35 and 2.5 Å, and to H within 2.45, 2.2 and 2.25. A bond to O is broken or made if it passes that by 0.15 Å on both sides. Coordinates are in Å from the O, the vacant site, the H or the middle of two H.", "film's_making": "The film is modelled by 7 cubic, periodic and stoichiometric cells of 153 atoms, with no surface and no hydrogen of their own. A learned potential cooled each from a melt, at 30 K/ps from 1,900 to 700 K, at no pressure. Most compositions were cooled more slowly, but those like this one then tend to crystallise. 3 more of this film's cells were dropped for beginning to crystallise. r²SCAN relaxed the cells to zero pressure, though a cube keeps a shear stress of about 1 GPa, and aged them: it put a vacancy (neutral, and +2) or a proton at each O, or a hydride beside each metal atom, relaxed, undid that and relaxed again, and kept any form that was over 0.04 eV lower with no O–O or metal–metal bond. A wider search can still find lower ones. A sputtered or ALD film isn't made so, and its structure may differ.", "known_errors": "At 34 sites r²SCAN's search was repeated with twice the effort and another seed. Of their 50 lowest barriers, 37 stayed within 0.05 eV. The rest moved by a median of 24%, and three several-fold, mostly as the defect began in another form. At the full cutoff and with opposite finite differences, 12 hops' r²SCAN prefactors moved by 0.08 of a decade (root mean square; 20%), but the harmonic approximation itself wasn't tested. Converged again in cells eight times as large, in r²SCAN at the lower cutoff, 61 barriers moved by 0.10 eV (root mean square; 12% of their mean), and most where the defect rearranges the film widely. Nine more had saddles whose filled level lay over r²SCAN's conduction edge or within 0.3 eV of it, and at least four of those ionised. Even with their electrons kept at the defect, the nine fell by 25% on average (17% in HSE06 at those structures), and two by over 75%. At the same structures, 31 r²SCAN barriers differed in VASP by 0.05 eV (root mean square; 6%). Against the RPA at the same structures, 36 barriers of defects with H were on average 12% lower in r²SCAN, and 7 to 8% in HSE06 and DD-PBE0, while HISS's scattered by 12%. For 24 of bare vacancies, the root mean square difference was 5% in HSE06 and DD-PBE0, 10% in r²SCAN and 14% in HISS.", "lab_check": "We found no measured barrier or rate that is known to be this defect's, so these values are unchecked. Models of films' anneals and transistors' drift that were built on like calculations have missed their tests against measurements.", "cell": {"atoms": "In18 Zn54 O81", "side_Å": 12.42, "film's_density_g/cm³": 6.03}, "site": "cell 7, site 131 (InZn3), an O that was chosen at random, apart from its cell's others", "charges": [{"charge": "+1", "start": {"vacant_O_site_in_the_perfect_film": {"its_metals_(and_how_many_O_each_has)": "Zn at 1.98 Å (4 O), Zn at 2.03 Å (5 O), Zn at 2.04 Å (4 O), In at 2.06 Å (5 O)", "Bader_charge_e": -1.28, "electron's_potential_energy_over_the_mean_at_O_eV": 0.02}, "hydrogen_is": "H on metal", "hydrogen": [{"nearest_O_Å": 2.562, "its_metals": "Zn at 1.84 Å (3 O), In at 1.87 Å (4 O), Zn at 2.20 Å (4 O)", "Bader_charge_e": -0.44}]}, "search": "36 relaxations at neighbouring places, 20 NEBs and 27 saddles", "ionising": "It can give electrons to the conduction band, as it becomes a hydroxyl. In r²SCAN the lowest such way found has its top 1.10 eV over the start. That is only an upper bound, and has no rate, since the band lies well over its true edge at this k-point. That way is lower than any hop that was found at this charge, so in r²SCAN it would probably ionise first.", "hops": [{"hop": "from H on metal to a hydroxyl", "saddles_on_the_way": 1, "H_moves_Å": [2.15], "film's_change": {"furthest_move": "O by 0.46 Å", "bonds_broken": "1 In–O"}, "saddle": {"its_unstable_mode_moves_most": "H", "hydrogen": [{"nearest_O_Å": 1.491, "its_metals": "In at 1.78 Å (3 O)", "Bader_charge_e": -0.02}], "atoms_within_3.5_Å_of_the_moving_H_xyz": "H 0.00 0.00 0.00; O -1.28 -0.63 -0.43; In 1.15 -0.80 1.10; Zn -1.69 1.24 -1.02; Zn -0.35 -1.25 -2.07; O -0.35 2.77 -0.54; Zn 0.68 2.58 1.07; Zn 2.45 0.32 -1.55; O -0.37 -1.42 2.53; O 1.60 -1.41 -2.02; O -0.96 0.49 -2.83; In -2.33 -1.85 0.84; O 1.53 -2.81 0.60; O -2.53 1.91 0.83; O 0.06 2.01 2.77", "imaginary_wavenumber_cm⁻¹": 1119}, "end": {"hydrogen_is": "a hydroxyl", "hydrogen": [{"nearest_O_Å": 0.982, "next_O_Å": 2.61, "between_those_O_Å": 3.09, "nearest_O's_metals": "Zn at 2.09 Å (4 O), In at 2.11 Å (5 O), Zn at 2.14 Å (5 O)", "Bader_charge_e": 0.5}], "trapped_electrons": {"of_the_highest_filled_level": "In with 3 O has 19% (and gains 0.88 e), Zn with 3 O has 6% (and gains 0.14 e), Zn with 4 O has 5% (and gains 0.11 e)", "closest_of_those_metals": "In–Zn at 3.01 Å, against 3.36 in the perfect film"}}, "end_over_the_start_eV": {"r²SCAN": 0.62, "HSE06": 0.57, "DD-PBE0": 0.59, "HISS": 0.77, "HSE06, relaxed": 0.56}, "barrier_eV": {"r²SCAN": 1.41, "HSE06": 1.43, "DD-PBE0": 1.44, "HISS": 1.58, "HSE06, relaxed": 1.42}, "barrier's_range_across_methods": {"eV": 0.17, "percent_of_their_mean": 11}, "zero-point_change_eV": -0.04, "rates": {"100 °C": {"prefactor_THz": 150.0, "log10_of_the_rate_per_second": {"r²SCAN": -4.9, "HSE06": -5.1, "DD-PBE0": -5.3, "HISS": -7.1, "HSE06, relaxed": -5.0}, "range_in_decades": 2.2, "H's_rate_over_D's": 2.6}, "250 °C": {"prefactor_THz": 85.0, "log10_of_the_rate_per_second": {"r²SCAN": 0.3, "HSE06": 0.2, "DD-PBE0": 0.1, "HISS": -1.3, "HSE06, relaxed": 0.2}, "range_in_decades": 1.6, "H's_rate_over_D's": 1.8}, "400 °C": {"prefactor_THz": 69.0, "log10_of_the_rate_per_second": {"r²SCAN": 3.3, "HSE06": 3.1, "DD-PBE0": 3.1, "HISS": 2.0, "HSE06, relaxed": 3.2}, "range_in_decades": 1.2, "H's_rate_over_D's": 1.6}}}, {"hop": "from H on metal to a hydroxyl", "saddles_on_the_way": 1, "H_moves_Å": [2.84], "film's_change": {"furthest_move": "O by 1.04 Å", "move_over_0.5_Å": "1 O", "bonds_broken": "1 In–O"}, "saddle": {"its_unstable_mode_moves_most": "H", "hydrogen": [{"nearest_O_Å": 1.398, "next_O_Å": 2.46, "between_those_O_Å": 3.26, "nearest_O's_metals": "Zn at 2.06 Å (4 O), In at 2.15 Å (6 O), In at 2.22 Å (4 O)", "its_metals": "Zn at 1.82 Å (3 O), In at 1.94 Å (4 O), Zn at 2.19 Å (4 O)", "Bader_charge_e": -0.04}], "atoms_within_3.5_Å_of_the_moving_H_xyz": "H 0.00 0.00 0.00; O 0.66 -0.94 0.80; Zn -0.87 1.50 -0.54; In -0.86 -1.60 -0.67; Zn 2.18 0.12 -0.12; O -1.64 1.32 1.27; O 1.93 0.71 -1.93; Zn -1.96 -0.45 2.10; O 0.66 2.81 -0.52; O -2.12 -2.12 0.99; Zn 1.28 2.38 1.74; Zn 0.85 -0.35 -3.12; O 2.79 1.59 0.97", "imaginary_wavenumber_cm⁻¹": 1368}, "end": {"hydrogen_is": "a hydroxyl", "hydrogen": [{"nearest_O_Å": 0.965, "next_O_Å": 2.16, "between_those_O_Å": 3.0, "nearest_O's_metals": "Zn at 2.04 Å (4 O), In at 2.21 Å (6 O)", "Bader_charge_e": 0.56}], "trapped_electrons": {"of_the_highest_filled_level": "In with 3 O has 24% (and gains 0.90 e), Zn with 3 O has 7% (and gains 0.16 e), Zn with 4 O has 5% (and gains 0.10 e)", "closest_of_those_metals": "In–Zn at 2.96 Å, against 3.36 in the perfect film"}}, "end_over_the_start_eV": {"r²SCAN": -0.01, "HSE06": -0.05, "DD-PBE0": -0.04, "HISS": 0.13}, "barrier_eV": {"r²SCAN": 1.42, "HSE06": 1.51, "DD-PBE0": 1.53, "HISS": 1.77, "HSE06, relaxed": 1.5}, "barrier's_range_across_methods": {"eV": 0.36, "percent_of_their_mean": 23}, "zero-point_change_eV": -0.08, "rates": {"100 °C": {"prefactor_THz": 740.0, "log10_of_the_rate_per_second": {"r²SCAN": -4.2, "HSE06": -5.6, "DD-PBE0": -5.8, "HISS": -9.1, "HSE06, relaxed": -5.4}, "range_in_decades": 4.8, "H's_rate_over_D's": 4.8}, "250 °C": {"prefactor_THz": 190.0, "log10_of_the_rate_per_second": {"r²SCAN": 0.6, "HSE06": -0.3, "DD-PBE0": -0.5, "HISS": -2.8, "HSE06, relaxed": -0.2}, "range_in_decades": 3.5, "H's_rate_over_D's": 2.3}, "400 °C": {"prefactor_THz": 120.0, "log10_of_the_rate_per_second": {"r²SCAN": 3.5, "HSE06": 2.8, "DD-PBE0": 2.6, "HISS": 0.8, "HSE06, relaxed": 2.8}, "range_in_decades": 2.7, "H's_rate_over_D's": 1.8}}, "notes": ["At the end, relaxing in HSE06 led to another structure, with a move of 0.8 Å, so that has no value."]}, {"hop": "H moves among the metals", "saddles_on_the_way": 1, "H_moves_Å": [4.72], "film's_change": {"furthest_move": "Zn by 0.82 Å", "move_over_0.5_Å": "1 Zn", "bonds_broken": "3 Zn–O", "bonds_made": "1 In–O"}, "saddle": {"its_unstable_mode_moves_most": "H", "hydrogen": [{"nearest_O_Å": 2.523, "its_metals": "Zn at 1.65 Å (4 O), Zn at 2.24 Å (4 O)", "Bader_charge_e": -0.41}], "atoms_within_3.5_Å_of_the_moving_H_xyz": "H 0.00 0.00 0.00; Zn 0.63 -1.15 0.99; Zn 1.17 1.72 -0.82; Zn -1.56 1.43 -1.21; O -0.02 0.97 -2.33; O -0.51 2.47 0.02; O 0.99 0.52 2.28; O 0.08 -2.51 -0.39; Zn -0.21 1.97 1.85; Zn -1.74 -2.05 -0.88; O -2.43 -0.30 -1.55; O 2.93 1.25 -0.03; O -1.74 0.89 2.64; Zn 2.81 0.37 1.74; O -2.63 -1.88 0.87; O 2.49 -1.86 1.28; In -3.08 0.06 1.38; Zn 0.76 -2.47 -2.23; O -0.02 -2.14 2.67; Zn -1.27 -0.23 -3.25", "imaginary_wavenumber_cm⁻¹": 248}, "end": {"hydrogen_is": "H on metal", "hydrogen": [{"nearest_O_Å": 2.473, "its_metals": "Zn at 1.69 Å (4 O), Zn at 1.82 Å (4 O)", "Bader_charge_e": -0.44}]}, "end_over_the_start_eV": {"r²SCAN": 1.62, "HSE06": 1.77, "DD-PBE0": 1.78, "HISS": 1.91, "HSE06, relaxed": 1.75}, "barrier_eV": {"r²SCAN": 1.81, "HSE06": 1.97, "DD-PBE0": 1.98, "HISS": 2.14, "HSE06, relaxed": 1.96}, "barrier's_range_across_methods": {"eV": 0.33, "percent_of_their_mean": 17}, "zero-point_change_eV": -0.06, "rates": {"100 °C": {"prefactor_THz": 190.0, "log10_of_the_rate_per_second": {"r²SCAN": -10.2, "HSE06": -12.4, "DD-PBE0": -12.5, "HISS": -14.7, "HSE06, relaxed": -12.2}, "range_in_decades": 4.5, "H's_rate_over_D's": 1.4}, "250 °C": {"prefactor_THz": 160.0, "log10_of_the_rate_per_second": {"r²SCAN": -3.2, "HSE06": -4.8, "DD-PBE0": -4.9, "HISS": -6.4, "HSE06, relaxed": -4.7}, "range_in_decades": 3.2, "H's_rate_over_D's": 1.3}, "400 °C": {"prefactor_THz": 150.0, "log10_of_the_rate_per_second": {"r²SCAN": 0.6, "HSE06": -0.6, "DD-PBE0": -0.7, "HISS": -1.9, "HSE06, relaxed": -0.5}, "range_in_decades": 2.5, "H's_rate_over_D's": 1.3}}}]}], "note_on_the_runs": "A run of rough relaxations has up to four, with the time of all and the steps of the longest.", "run_times": ["rough r²SCAN relaxations of a search, in our DFT code, 9 runs (153 atoms): 299 to 441 s each on 8 vCPUs (AMD EPYC).", "rough r²SCAN bands, with their saddles and descents, in our DFT code, 20 runs (153 atoms): 224 to 1,525 s each on 8 vCPUs (AMD EPYC).", "r²SCAN saddle search and single point, in our DFT code, 4 runs (153 atoms): 171 to 245 s each on 8 vCPUs (AMD EPYC).", "single points in HSE06, DD-PBE0, HISS, with the search for lower states, in our DFT code, 6 runs (153 atoms): 33 to 82 s each on one H200.", "HSE06 saddle search and single point, in our DFT code, 3 runs (153 atoms): 22 to 25 s each on one H200.", "r²SCAN relaxation and single point, in our DFT code, 3 runs (153 atoms): 183 to 277 s each on 8 vCPUs (AMD EPYC).", "HSE06 relaxation and single point, in our DFT code, 3 runs (153 atoms): 19 to 34 s each on one H200.", "the whole cell's rough r²SCAN force constants, by finite differences, in our DFT code, 4 runs (153 atoms): 133 to 170 s each on one H200."]}